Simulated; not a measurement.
{"formula": "YMg4Ir", "space_group": "Pmma", "property": "Bader charges", "method": {"name": "r²SCAN, with Bader's analysis of the density", "program": "our DFT code", "known_error": "In our tests on over 100 crystals, our DFT code's and VASP's mean charges of an element differed by 0.01 e in the median, and by about 0.3 e at most, in perchlorates, where our DFT code's match a calculation with all the electrons."}, "notes": ["Sites are numbered by element in the order of the structure's list, and are given only where an element's atoms differ by 0.05 e or more.", "A Bader charge is not an oxidation state: in a salt it's usually smaller, and in an alloy it also counts how the atoms share the space.", "Our own script averages the atoms' charges, and gives any maximum of the density on a bond between two like atoms of a non-metal or metalloid to those atoms.", "Electrons between the atoms, as in an electride, count as an atom's unless the density has a maximum there.", "The values leave out spin–orbit coupling."], "values": {"mean_charges_e": {"Y": 1.36, "Mg": 0.88, "Ir": -4.87}, "charges_of_unlike_sites_e": {"Mg1": 1.33, "Mg2": 0.54, "Mg3": 0.82}, "mean_basin_volumes_Å3": {"Y": 21.5, "Mg": 13.7, "Ir": 56.3}}, "structure": {"cell": {"a": 8.459, "b": 4.286, "c": 7.319}, "sites": [["Y", "2e", 0.25, 0, 0.4092], ["Mg", "2a", 0, 0, 0], ["Mg", "2f", 0.25, 0.5, 0.0404], ["Mg", "4j", 0.0677, 0.5, 0.6964], ["Ir", "2e", 0.25, 0, 0.7844]], "relaxed_in": "r²SCAN", "starting_structure": "a guess, made by putting other elements into a known structure and scaling its cell"}, "ground_state": {"method": "r²SCAN", "program": "our DFT code", "energy_above_hull_meV_per_atom": 42, "magnetic_order": "none"}, "run_times": {"this_property": ["Our DFT code, r²SCAN single point with Bader charges (12 atoms, 320 k-points): 47 s on 4 vCPUs (AMD EPYC)."]}}